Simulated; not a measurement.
{"property": "local vibrational modes of a defect", "host": "4H-SiC", "formula": "SiC", "defect": "an interstitial B", "symbol": "B_i", "charge": "+2", "space_group_of_the_host": "P6_3mc", "series": ["Local modes of an interstitial atom in 4H-SiC", "Local modes of B_i in 4H-SiC, by charge", "Local modes of B_i(+2) across hosts"], "method": "Every value is calculated by DFT, and not measured, in the plane-wave PAW program VASP 6.6.1, and is in the meta-GGA r²SCAN unless it's under another method's name. The cell has 96 sites, on the lattice of r²SCAN in our DFT code, with one mean-value k-point, a cutoff of 500 eV and the PAW files B_GW, C_GW_new and Si. Its charge has a uniform background, and its forces no correction for that. Each run began with a rough one in PBEsol, from neutral atoms, whose mismatch in charge can set off a BRMIX warning there. The form and spin that it starts from were the lowest at this charge in HSE06, in a search of many sites, shapes and spins in our DFT code, in which this charge is stable for some Fermi levels. That leaves out states whose carrier spreads into the host's bands. Such a search misses a lower form in about 4% of cases. r²SCAN relaxed that start, and moved the light atom (B#1) by ±0.02 Å along three axes. The other force constants began as the perfect supercell's in r²SCAN, with guessed springs for new bonds. Those that a local mode needs were then calculated, by further moves along it, until at least 95% of it lay along calculated moves. That analysis is by our own code. To compare methods, the screened hybrid HSE06 and the GGAs PBEsol and RPBE were each set to relax the defect in that cell, and to move one light atom there along its stiffest axis. As a check, r²SCAN did the same in a larger cell, of 160 sites. All keep that one lattice. Each method's own would change its values. There is no dispersion term, spin–orbit coupling, temperature or zero-point expansion of the lattice.", "lab_check": "For modes of heavier atoms, r²SCAN passed a check against 45 measured lines in semiconductors, with none in an oxide. It found no mode for one. Its harmonic values of the rest were 2.0% off on average and 9% at worst, and its changes between defects in one host were 8% off, with the right sign in 269 of the 270 that were over 3%. HSE06 was about 2% off, and PBEsol and RPBE 3 to 4% too low. Over both H and heavier atoms, 45 isotope shifts were 4.6% off. Most of the measured lines were read in abstracts, reviews and tables, and no mode in a gap of the host's bands was among them.", "known_error": "In 95 defects in oxides, nitrides and other crystals with wide gaps, a cell of about twice this size changed local modes by 0.5% on average and 2.6% at most, but for one that relaxed otherwise. A 2×2×2 k-mesh changed those of about 120 defects by 0.2% on average and 3% at most. Harder PAW files at 950 eV changed 115 defects' modes by 0.5% on average and 7% at most. Moving every atom changed three defects' by at most 0.2%. A mode near a band's edge can count as local in one cell and not in another, and one can be missed if it's weakly localised, above all in a gap, or if it lies mostly on a displaced neighbour. Under 1,000 cm⁻¹ HSE06's values, which come from its forces, are now and then rough. ", "definitions": "A local mode here lies outside the perfect crystal's phonon bands (over 1% above their top, or in a gap and 2.5% clear of them), and has at least 30% of its kinetic energy on the light atoms and their neighbours. The defect's other atoms may have modes of their own, which are given apart, and only where they were calculated and lie over 2% above the bands. The point group is that of the atoms within about 3 Å of the defect, to 0.05 Å. Modes that it makes degenerate are given as one, at their mean, since the cell's shape and its k-points can split them, and can lower the point group too. Wavenumbers are harmonic unless they're called anharmonic, and are for each element's commonest isotope. Whether a mode shows in infrared absorption or Raman scattering isn't calculated. A light atom's force constants and own wavenumbers are with every other atom held, along its three principal axes, and aren't lines of a spectrum. Its quartiles are those of the wavenumbers among which its kinetic energy along that axis is shared once all atoms move. Inside the host's bands these are rough, since they rest mostly on the perfect crystal's force constants, and are no sharp lines. A small v is a vacancy.", "structure_in_r²SCAN": {"shape": "One B lies between the sites, with 3 C at 1.67 Å and 3 Si at 2.15 Å.", "point_group": "C3v", "atoms_Å": {"B#1": "0.000 0.000 0.000", "C#2": "0.000 -1.655 0.228", "C#3": "1.435 0.828 0.230", "C#4": "-1.437 0.829 0.229", "Si#5": "-1.663 -0.956 0.970", "Si#6": "1.662 -0.957 0.970", "Si#7": "-0.002 1.919 0.969"}, "largest_force_left_eV/Å": 0.006}, "electrons_in_r²SCAN": {"net_spin_μB": 1, "moments_in_the_atoms'_spheres_μB": {"B#1": 0.29}, "least_gap_within_one_spin_at_the_k_point_eV": 1.88, "energies_of_other_net_spins_above_it_unrelaxed_eV": {"3 μB": 2.9}}, "top_of_the_host's_phonon_bands_in_r²SCAN": "956 cm⁻¹, from the force constants of a perfect cell of 160 sites. Those lack the long-range field of the longest longitudinal optical waves, which may lie higher, or in a gap. Without that field a gap among the optical bands can also close, and a mode in it then isn't listed.", "local_modes": "In r²SCAN none was found about B#1, whose motion is shared among the host's own modes, or only weakly localised.", "light_atoms_in_r²SCAN": [{"atom": "B#1", "neighbours_Å": {"C#2": 1.671, "C#3": 1.672, "C#4": 1.675, "Si#6": 2.149, "Si#5": 2.149, "Si#7": 2.15}, "principal_axes": [{"axis": "-0.34 -0.94 0.00", "force_constant_eV/Å²": 17.9, "own_wavenumber_cm⁻¹": 665, "quartiles_cm⁻¹": [480, 570, 850]}, {"axis": "-0.94 0.34 0.00", "force_constant_eV/Å²": 17.7, "own_wavenumber_cm⁻¹": 661, "quartiles_cm⁻¹": [500, 570, 840]}, {"axis": "0.00 0.00 1.00", "force_constant_eV/Å²": 7.17, "own_wavenumber_cm⁻¹": 421, "quartiles_cm⁻¹": [380, 400, 430]}]}], "own_wavenumber_of_B#1_along_its_stiffest_axis": {"by_method_cm⁻¹": {"r²SCAN": 665, "HSE06": 684, "PBEsol": 682, "RPBE": 671, "r²SCAN in the larger cell": 666}, "methods'_range_as_%_of_their_mean": 2.8}, "bonds_by_method_Å": {"mean from B#1 to C#2, C#3 and C#4": {"r²SCAN": 1.673, "HSE06": 1.667, "PBEsol": 1.665, "RPBE": 1.673, "r²SCAN in the larger cell": 1.671}}, "host_crystal": {"primitive_cell_Å": ["3.0779 0.0000 0.0000", "-1.5390 2.6655 0.0000", "0.0000 0.0000 10.0772"], "supercell_matrices": {"96 sites": [[4, 2, 0], [-2, 2, 0], [1, 2, 1]]}}, "run_times": ["r²SCAN relaxation, force constants and local modes, in VASP, in the small cell (97 atoms): 2,103 s on 16 vCPUs (AMD EPYC).", "HSE06 relaxation and displacements, in VASP, in the small cell (97 atoms): 1,287 s on 32 vCPUs (AMD EPYC).", "PBEsol relaxation and displacements, in VASP, in the small cell (97 atoms): 296 s on 16 vCPUs (AMD EPYC).", "RPBE relaxation and displacements, in VASP, in the small cell (97 atoms): 334 s on 16 vCPUs (AMD EPYC).", "r²SCAN relaxation and displacements, in VASP, in the main cell (161 atoms): 14,264 s on 16 vCPUs (AMD EPYC).", "r²SCAN single point at another spin, in VASP, in the small cell (97 atoms): 91 s on 16 vCPUs (AMD EPYC)."]}